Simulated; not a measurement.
{"material": "LiPb", "structure_type": "space group Pm-3m", "space_group": "Pm-3m (221)", "method": "Plane-wave PAW DFT, on a perfect, fully ordered crystal. r²SCAN, PBEsol and RPBE each relaxed it at 0 K within its space group, and searched its primitive cell for a lower electronic or magnetic state. Each keeps its own lattice. The main method is r²SCAN, whose lattice and moments any further method takes, with no such search. Spin–orbit coupling is left out unless it's named. The values are thermal means at 295 K over the interpolated bands' Fermi surface, of both spins. ρλ is the resistivity times the mean free path if every state has the same path, and at equal specularity and reflection a lower one usually means that walls and grain boundaries cost less. Its mean is that of the mean conductivity. The ballistic conductance is per area of the named plane. Sheets are counted in the double-zone scheme where the space group sticks bands together. These values have no lab check of their own.", "conventional_cell_by_method": {"r²SCAN": {"a_A": 3.5421}, "PBEsol": {"a_A": 3.5122}, "RPBE": {"a_A": 3.6222}}, "primitive_cell_in_r²SCAN": {"vectors_A": [[3.5421, 0.0, 0.0], [0.0, 3.5421, 0.0], [0.0, 0.0, 3.5421]], "fractional_sites": [["Li", 0.0, 0.0, 0.0], ["Pb", 0.5, 0.5, 0.5]]}, "doubts": ["Some of these results are doubtful; see the notes after them."], "by_method": {"r²SCAN": {"rho_lambda_1e-16_ohm_m2": 8.35, "ballistic_conductance_1e15_S_m2": {"(001)": 0.787, "(110)": 0.906, "(111)": 0.992, "mean over all planes": 0.898}, "area_of_both_spins_per_A2": 36.6, "mean_speed_1e5_m_s": 15.7, "states_per_eV_and_atom": 0.325}, "PBEsol": {"rho_lambda_1e-16_ohm_m2": 8.31, "ballistic_conductance_1e15_S_m2": {"(001)": 0.792, "(110)": 0.91, "(111)": 0.995, "mean over all planes": 0.902}, "area_of_both_spins_per_A2": 36.8, "mean_speed_1e5_m_s": 14.8, "states_per_eV_and_atom": 0.34}, "RPBE": {"rho_lambda_1e-16_ohm_m2": 8.93, "ballistic_conductance_1e15_S_m2": {"(001)": 0.735, "(110)": 0.848, "(111)": 0.927, "mean over all planes": 0.839}, "area_of_both_spins_per_A2": 34.2, "mean_speed_1e5_m_s": 14.0, "states_per_eV_and_atom": 0.369}, "r²SCAN with spin–orbit coupling": {"rho_lambda_1e-16_ohm_m2": 10.4, "ballistic_conductance_1e15_S_m2": {"(001)": 0.622, "(110)": 0.725, "(111)": 0.797, "mean over all planes": 0.722}, "area_of_both_spins_per_A2": 29.4, "mean_speed_1e5_m_s": 12.9, "states_per_eV_and_atom": 0.339}, "LAK": {"rho_lambda_1e-16_ohm_m2": 8.37, "ballistic_conductance_1e15_S_m2": {"(001)": 0.785, "(110)": 0.903, "(111)": 0.99, "mean over all planes": 0.896}, "area_of_both_spins_per_A2": 36.5, "mean_speed_1e5_m_s": 15.9, "states_per_eV_and_atom": 0.319}, "TASK": {"rho_lambda_1e-16_ohm_m2": 8.25, "ballistic_conductance_1e15_S_m2": {"(001)": 0.793, "(110)": 0.917, "(111)": 1.01, "mean over all planes": 0.909}, "area_of_both_spins_per_A2": 37.1, "mean_speed_1e5_m_s": 17.1, "states_per_eV_and_atom": 0.3}, "HSE06": {"rho_lambda_1e-16_ohm_m2": 8.4, "ballistic_conductance_1e15_S_m2": {"(001)": 0.784, "(110)": 0.901, "(111)": 0.986, "mean over all planes": 0.893}, "area_of_both_spins_per_A2": 36.4, "mean_speed_1e5_m_s": 16.6, "states_per_eV_and_atom": 0.306}}, "mean_rho_lambda": {"range_across_methods_as_percent_of_their_mean": 25.0, "over_copper's_in_the_same_functional": {"r²SCAN": 1.27, "PBEsol": 1.27, "RPBE": 1.29, "r²SCAN with spin–orbit coupling": 1.58, "LAK": 1.27, "TASK": 1.26, "HSE06": 1.28}}, "sheets_in_r²SCAN_at_0_K_with_at_least_1_percent_of_the_area": [{"copies": 1, "form": "open", "percent_of_the_area": 67.0, "mean_speed_1e5_m_s": 16.0}, {"copies": 1, "form": "closed, around electrons", "percent_of_the_area": 18.0, "mean_speed_1e5_m_s": 13.9}, {"copies": 1, "form": "closed, around holes", "percent_of_the_area": 15.0, "mean_speed_1e5_m_s": 16.1}], "percent_of_the_projected_states_within_0.1_eV_of_the_Fermi_level_in_r²SCAN": {"Li s": 3, "Li p": 3, "Pb s": 11, "Pb p": 83, "Pb d": 1}, "notes_on_the_results": {"doubts": ["In r²SCAN, PBEsol, RPBE and r²SCAN with spin–orbit coupling the program warned that its phonons hadn't converged with their meshes.", "Its lattice has imaginary harmonic phonons at 295 K in r²SCAN and r²SCAN with spin–orbit coupling, of up to 7.2i meV. Whether the real crystal keeps this structure wasn't calculated."]}, "run_times": ["r²SCAN relaxation of the crystal, with a search for lower electronic states, in the DFT code (2 atoms): 22 s on 32 vCPUs (Intel Xeon).", "PBEsol relaxation of the crystal, with a search for lower electronic states, in the DFT code (2 atoms): 11 s on 32 vCPUs (Intel Xeon).", "RPBE relaxation of the crystal, with a search for lower electronic states, in the DFT code (2 atoms): 10 s on 32 vCPUs (AMD EPYC).", "r²SCAN Fermi surface, in the DFT code (2 atoms): 7 s on 16 vCPUs (Intel Xeon 6975P-C).", "PBEsol Fermi surface, in the DFT code (2 atoms): 5 s on 16 vCPUs (AMD EPYC 9755).", "RPBE Fermi surface, in the DFT code (2 atoms): 7 s on 16 vCPUs (Intel Xeon 6975P-C).", "r²SCAN with spin–orbit coupling Fermi surface, in the DFT code (2 atoms): 7 s on 16 vCPUs (Intel Xeon 6975P-C).", "LAK Fermi surface, in the DFT code (2 atoms): 5 s on 16 vCPUs (Intel Xeon 6975P-C).", "TASK Fermi surface, in the DFT code (2 atoms): 5 s on 16 vCPUs (Intel Xeon 6975P-C).", "HSE06 Fermi surface, in the DFT code (2 atoms): 5 s on 16 vCPUs (AMD EPYC)."]}